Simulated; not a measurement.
{"formula": "In2SnO5", "space_group": "Cmcm", "property": "infrared spectrum", "method": {"name": "r²SCAN, from the harmonic vibrations at Γ and the Born charges", "program": "dft", "known_error": "In our tests of r²SCAN on 200 measured infrared and Raman lines of 41 crystals, half of the frequencies were within 1.6% and nine in ten within 7%, soft ones worst, but no intensity was compared with a measurement."}, "notes": ["By symmetry, the optical modes are 8Ag + 5B1g + 3B2g + 8B3g, seen in Raman spectra alone; 7B1u + 7B2u + 4B3u, seen in infrared spectra alone; and 3Au, seen in neither.", "Only a few kinds of bond are examined in naming a mode's motion, so it may also stretch others.", "The lines are at their harmonic, transverse frequencies. Stability away from Γ wasn't calculated. Intensities are areas, averaged over directions and for a mole of the formula as it's written. A relative one has the largest as 100, and is null where symmetry forbids the line. Brackets give the direction of the field that is absorbed. Only the main shares of the kinetic energy are given.", "The values leave out spin–orbit coupling.", "The remaining notes are on the crystal's structure and ground state.", "The gap of an oxide of Zn, Cd, In or tetravalent Sn in r²SCAN is often half the real one."], "values": {"infrared_active_lines": 18, "strongest_line_cm-1": 473, "its_intensity_km_per_mol": 1498, "total_intensity_km_per_mol": 5345, "highest_polar_longitudinal_frequency_cm-1": 762, "lines": [{"frequency_cm-1": 88, "symmetry": "B1g", "relative_intensity": null, "raman_active": true, "kinetic_energy": "Sn 54%, In 34%"}, {"frequency_cm-1": 97, "symmetry": "B1u (∥ c)", "relative_intensity": 0, "raman_active": false, "kinetic_energy": "In 77%, O 22%"}, {"frequency_cm-1": 98, "symmetry": "B2g", "relative_intensity": null, "raman_active": true, "kinetic_energy": "O 85%"}, {"frequency_cm-1": 101, "symmetry": "Au", "relative_intensity": null, "raman_active": false, "kinetic_energy": "In 85%"}, {"frequency_cm-1": 111, "symmetry": "Ag", "relative_intensity": null, "raman_active": true, "kinetic_energy": "Sn 56%, In 29%"}, {"frequency_cm-1": 116, "symmetry": "B3g", "relative_intensity": null, "raman_active": true, "kinetic_energy": "In 90%"}, {"frequency_cm-1": 136, "symmetry": "B1g", "relative_intensity": null, "raman_active": true, "kinetic_energy": "O 57%, In 36%"}, {"frequency_cm-1": 144, "symmetry": "B2g", "relative_intensity": null, "raman_active": true, "kinetic_energy": "In 81%, O 19%"}, {"frequency_cm-1": 148, "symmetry": "B3u (∥ a)", "relative_intensity": 0, "raman_active": false, "kinetic_energy": "Sn 61%, In 35%"}, {"frequency_cm-1": 151, "symmetry": "Ag", "relative_intensity": null, "raman_active": true, "kinetic_energy": "In 93%"}, {"frequency_cm-1": 164, "symmetry": "Au", "relative_intensity": null, "raman_active": false, "kinetic_energy": "O 92%"}, {"frequency_cm-1": 165, "symmetry": "B2u (∥ b)", "relative_intensity": 0, "raman_active": false, "kinetic_energy": "In 86%"}, {"frequency_cm-1": 173, "symmetry": "B1g", "relative_intensity": null, "raman_active": true, "kinetic_energy": "O 40%, Sn 35%, In 24%"}, {"frequency_cm-1": 188, "symmetry": "B3g", "relative_intensity": null, "raman_active": true, "kinetic_energy": "Sn 70%, O 19%"}, {"frequency_cm-1": 194, "symmetry": "B3u (∥ a)", "relative_intensity": 17, "raman_active": false, "kinetic_energy": "O 91%"}, {"frequency_cm-1": 199, "symmetry": "B1u (∥ c)", "relative_intensity": 30, "raman_active": false, "kinetic_energy": "O 67%, In 30%", "motion": "stretches In–O"}, {"frequency_cm-1": 216, "symmetry": "B2u (∥ b)", "relative_intensity": 2, "raman_active": false, "kinetic_energy": "Sn 53%, In 37%"}, {"frequency_cm-1": 226, "symmetry": "B3g", "relative_intensity": null, "raman_active": true, "kinetic_energy": "In 84%"}, {"frequency_cm-1": 256, "symmetry": "B1u (∥ c)", "relative_intensity": 0, "raman_active": false, "kinetic_energy": "Sn 53%, In 25%, O 22%"}, {"frequency_cm-1": 266, "symmetry": "B2u (∥ b)", "relative_intensity": 7, "raman_active": false, "kinetic_energy": "O 90%", "motion": "stretches In–O"}, {"frequency_cm-1": 266, "symmetry": "Ag", "relative_intensity": null, "raman_active": true, "kinetic_energy": "In 68%, Sn 19%"}, {"frequency_cm-1": 306, "symmetry": "B3g", "relative_intensity": null, "raman_active": true, "kinetic_energy": "O 91%", "motion": "stretches In–O"}, {"frequency_cm-1": 307, "symmetry": "Ag", "relative_intensity": null, "raman_active": true, "kinetic_energy": "O 92%", "motion": "stretches In–O"}, {"frequency_cm-1": 363, "symmetry": "B1u (∥ c)", "relative_intensity": 46, "raman_active": false, "kinetic_energy": "O 81%", "motion": "stretches In–O"}, {"frequency_cm-1": 368, "symmetry": "Ag", "relative_intensity": null, "raman_active": true, "kinetic_energy": "O 83%, Sn 16%"}, {"frequency_cm-1": 371, "symmetry": "B2u (∥ b)", "relative_intensity": 46, "raman_active": false, "kinetic_energy": "O 85%", "motion": "stretches In–O"}, {"frequency_cm-1": 430, "symmetry": "B3g", "relative_intensity": null, "raman_active": true, "kinetic_energy": "O 91%", "motion": "stretches In–O"}, {"frequency_cm-1": 445, "symmetry": "B1u (∥ c)", "relative_intensity": 19, "raman_active": false, "kinetic_energy": "O 96%", "motion": "stretches In–O"}, {"frequency_cm-1": 451, "symmetry": "B3g", "relative_intensity": null, "raman_active": true, "kinetic_energy": "O 96%", "motion": "stretches Sn–O"}, {"frequency_cm-1": 464, "symmetry": "Ag", "relative_intensity": null, "raman_active": true, "kinetic_energy": "O 98%", "motion": "stretches Sn–O"}, {"frequency_cm-1": 473, "symmetry": "B3u (∥ a)", "relative_intensity": 100, "raman_active": false, "kinetic_energy": "O 89%", "motion": "stretches In–O and Sn–O"}, {"frequency_cm-1": 473, "symmetry": "B1u (∥ c)", "relative_intensity": 9, "raman_active": false, "kinetic_energy": "O 98%", "motion": "stretches Sn–O and In–O"}, {"frequency_cm-1": 483, "symmetry": "B2u (∥ b)", "relative_intensity": 33, "raman_active": false, "kinetic_energy": "O 92%", "motion": "stretches Sn–O"}, {"frequency_cm-1": 498, "symmetry": "B1g", "relative_intensity": null, "raman_active": true, "kinetic_energy": "O 93%", "motion": "stretches Sn–O and In–O"}, {"frequency_cm-1": 503, "symmetry": "B3g", "relative_intensity": null, "raman_active": true, "kinetic_energy": "O 95%", "motion": "stretches In–O"}, {"frequency_cm-1": 527, "symmetry": "Ag", "relative_intensity": null, "raman_active": true, "kinetic_energy": "O 98%", "motion": "stretches In–O"}, {"frequency_cm-1": 558, "symmetry": "Au", "relative_intensity": null, "raman_active": false, "kinetic_energy": "O 94%", "motion": "stretches In–O"}, {"frequency_cm-1": 558, "symmetry": "B2u (∥ b)", "relative_intensity": 2, "raman_active": false, "kinetic_energy": "O 94%", "motion": "stretches In–O"}, {"frequency_cm-1": 601, "symmetry": "B2g", "relative_intensity": null, "raman_active": true, "kinetic_energy": "O 96%", "motion": "stretches In–O"}, {"frequency_cm-1": 630, "symmetry": "B3u (∥ a)", "relative_intensity": 0, "raman_active": false, "kinetic_energy": "O 97%", "motion": "stretches Sn–O and In–O"}, {"frequency_cm-1": 649, "symmetry": "B1g", "relative_intensity": null, "raman_active": true, "kinetic_energy": "O 98%", "motion": "stretches In–O"}, {"frequency_cm-1": 659, "symmetry": "B1u (∥ c)", "relative_intensity": 19, "raman_active": false, "kinetic_energy": "O 95%", "motion": "stretches In–O and Sn–O"}, {"frequency_cm-1": 712, "symmetry": "B2u (∥ b)", "relative_intensity": 26, "raman_active": false, "kinetic_energy": "O 96%", "motion": "stretches Sn–O and In–O"}, {"frequency_cm-1": 750, "symmetry": "B3g", "relative_intensity": null, "raman_active": true, "kinetic_energy": "O 94%", "motion": "stretches Sn–O and In–O"}, {"frequency_cm-1": 759, "symmetry": "Ag", "relative_intensity": null, "raman_active": true, "kinetic_energy": "O 97%", "motion": "stretches Sn–O and In–O"}]}, "structure": {"cell": {"a": 4.019, "b": 10.726, "c": 10.5}, "sites": [["Sn", "4c", 0, 0.182, 0.25], ["In", "8f", 0, 0.1379, 0.5668], ["O", "4c", 0, 0.7451, 0.25], ["O", "8f", 0, 0.0503, 0.1158], ["O", "8f", 0, 0.2995, 0.0866]], "relaxed_in": "r²SCAN", "starting_structure": "a guess, made by putting other elements into a known structure and scaling its cell"}, "ground_state": {"method": "r²SCAN", "program": "dft", "energy_above_hull_meV_per_atom": 58, "magnetic_order": "none"}, "notes_on_the_results": {"notes": ["The Born charges, as means over directions and each element's atoms, are 4.05 for Sn, 3.27 for In and −2.12 for O. A line's dipole needn't follow from the mean Born charges, since their principal values run from −2.92 to −1.14 for O."]}, "run_times": {"this_property": ["r²SCAN DFPT Γ-point phonons, permittivity and Born charges with their ground state (16 atoms, 80 k-points, further k-points of its own for the field's response): 72 s on 16 vCPUs (AMD EPYC)."]}}